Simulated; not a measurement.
{"title": "Ordered monolayers of R–OH (R = dodecyl) on bare Ag(111)", "method": "Plane-wave PAW DFT in VASP 6.6.1, at 0 K with no vibrations. rev-vdW-DF2 relaxed the structures, and r²SCAN+rVV10, optB88-vdW and BEEF-vdW are single points on those. The three vdW-DFs use VASP's recommended PAW datasets at 500 eV, and r²SCAN+rVV10 harder ones at 600 eV. The single points have real-space projectors, a dipole correction and on a metal a finer mesh of k-points than the relaxations. Smearing is Gaussian, of 0.15 eV on a metal and otherwise 0.03, and energies are extrapolated to none. At each density, rigid molecules with extended chains were packed from random starts, the learned potential PET-MAD-S with D3 relaxed and varied the best of those, and DFT relaxed the lowest few. The free molecule is the lowest of up to four conformers, with its chain extended.", "known_errors": "This kind of calculation missed our marks against measured monolayers, each of which was compared at its measured density, or else at the one with the lowest energy per molecule. For 33 layers the change of work function was off by 0.5 to 0.6 eV (69 to 87%, by the functional), mostly too negative, which is about as poor as guessing one value. Only 8 of those were measured from a clean face, and there rev-vdW-DF2 was off by 0.4 eV (56%). The tilts of 22 were off by 23° (109%), mostly too large. The thicknesses of 13 were off by 18%, and the densities of 18 by 19%, both mostly too small. The energies are unchecked. A second, harder search of 55 random layers found a packing over 0.1 eV lower for 3 of them, by up to 0.3 eV (16%). It moved their changes of work function, which depend strongly on the packing, by about 0.14 eV (12%) on average, and by up to 1.6 eV. Finer k-points moved 16 layers' energies by at most 0.02 eV (0.3% on average). The layer is a perfect crystal with at most three molecules in its cell, on a flat face. So small a cell can space the heads unevenly, which overstates a layer's crowding. A real layer has disordered chains, domains and pinholes, and may rebuild the face, as thiolates do on Cu, Ag and Au by binding adatoms. The search started from the stated form of the head, with acidic protons free to move, so another form may be lower. No barrier to forming the layer, or to its falling apart, was calculated. The energies leave out the entropy that a gas loses on binding, and any solvent, so they don't by themselves say which density forms. ", "face": {"name": "bare Ag(111)", "made": "The slab was cut from the bulk crystal, with 4 atomic layers. The lowest 2 are held at the bulk's places. It keeps the lattice constants of r²SCAN+rVV10, and was relaxed again in each layer's own cell."}, "molecule": {"formula": "C₁₂H₂₆O", "smiles": "OCCCCCCCCCCCC", "R": "dodecyl"}, "equation": "R–OH → RO* + ½ H₂", "notation": "* marks what is on the face, and a negative energy is downhill from the clean face and the gas. A tilt is from the face's normal, and the thickness runs from the clean face's highest atom to each molecule's highest, both other than H, and is averaged over the cell's molecules. The change of work function is that of the vacuum level over the face, against that under the slab.", "layers": [{"molecules_per_nm²": 5.56, "area_per_molecule_Å²": 18.0, "molecules_in_the_cell": 2, "k_points": "6×9", "energy_of_the_equation_per_molecule_eV": {"rev-vdW-DF2": -0.66, "r²SCAN+rVV10": -0.87, "optB88-vdW": -1.16, "BEEF-vdW": 0.03}, "energy_per_area_in_rev-vdW-DF2_eV_per_nm²": -3.7, "change_of_work_function_eV": {"rev-vdW-DF2": -0.76, "r²SCAN+rVV10": -0.63, "optB88-vdW": -0.72, "BEEF-vdW": -0.52}, "work_function_of_the_clean_slab_eV": {"rev-vdW-DF2": 4.77, "r²SCAN+rVV10": 4.53, "optB88-vdW": 4.79, "BEEF-vdW": 4.65}, "tilt_of_each_tail_degrees": [27, 28], "thickness_Å": 15.0, "gauche_bonds_within_the_cell's_tails": 0, "each_molecule's_bonds_to_the_face_Å": ["O–Ag 2.28, O–Ag 2.31, O–Ag 2.47", "O–Ag 2.23, O–Ag 2.25, O–Ag 2.32"], "packings_relaxed_with_the_potential": 80, "DFT's_other_packings_above_it_eV_per_molecule": [0.0, 0.01]}, {"molecules_per_nm²": 4.63, "area_per_molecule_Å²": 21.6, "molecules_in_the_cell": 1, "k_points": "10×10", "energy_of_the_equation_per_molecule_eV": {"rev-vdW-DF2": -0.7, "r²SCAN+rVV10": -0.89, "optB88-vdW": -1.19, "BEEF-vdW": -0.27}, "energy_per_area_in_rev-vdW-DF2_eV_per_nm²": -3.3, "change_of_work_function_eV": {"rev-vdW-DF2": -0.87, "r²SCAN+rVV10": -0.79, "optB88-vdW": -0.86, "BEEF-vdW": -0.67}, "work_function_of_the_clean_slab_eV": {"rev-vdW-DF2": 4.77, "r²SCAN+rVV10": 4.53, "optB88-vdW": 4.8, "BEEF-vdW": 4.65}, "tilt_of_each_tail_degrees": [37], "thickness_Å": 13.8, "gauche_bonds_within_the_cell's_tails": 0, "each_molecule's_bonds_to_the_face_Å": ["O–Ag 2.30, O–Ag 2.30, O–Ag 2.33"], "packings_relaxed_with_the_potential": 53, "DFT's_other_packings_above_it_eV_per_molecule": [0.04, 0.17]}, {"molecules_per_nm²": 3.97, "area_per_molecule_Å²": 25.2, "molecules_in_the_cell": 2, "k_points": "4×9", "energy_of_the_equation_per_molecule_eV": {"rev-vdW-DF2": -0.71, "r²SCAN+rVV10": -0.86, "optB88-vdW": -1.17, "BEEF-vdW": -0.35}, "energy_per_area_in_rev-vdW-DF2_eV_per_nm²": -2.8, "change_of_work_function_eV": {"rev-vdW-DF2": -0.87, "r²SCAN+rVV10": -0.8, "optB88-vdW": -0.84, "BEEF-vdW": -0.67}, "work_function_of_the_clean_slab_eV": {"rev-vdW-DF2": 4.8, "r²SCAN+rVV10": 4.55, "optB88-vdW": 4.81, "BEEF-vdW": 4.67}, "tilt_of_each_tail_degrees": [46, 44], "thickness_Å": 12.5, "gauche_bonds_within_the_cell's_tails": 0, "each_molecule's_bonds_to_the_face_Å": ["O–Ag 2.28, O–Ag 2.30, O–Ag 2.30", "O–Ag 2.31, O–Ag 2.32, O–Ag 2.32"], "packings_relaxed_with_the_potential": 80, "DFT's_other_packings_above_it_eV_per_molecule": [0.04, 0.15]}], "between_the_densities": {"molecules_per_nm²_with_the_lowest_energy_per_molecule": {"rev-vdW-DF2": 3.97, "r²SCAN+rVV10": 4.63, "optB88-vdW": 4.63, "BEEF-vdW": 3.97}, "one_density_is_within_0.05_eV_of_the_lowest_in_every_method": true, "energy_of_each_added_molecule_eV": {"from 3.97 to 4.63 per nm²": {"rev-vdW-DF2": -0.7, "r²SCAN+rVV10": -1.0, "optB88-vdW": -1.3, "BEEF-vdW": 0.2}, "from 4.63 to 5.56 per nm²": {"rev-vdW-DF2": -0.4, "r²SCAN+rVV10": -0.8, "optB88-vdW": -1.0, "BEEF-vdW": 1.6}}, "note": "An added molecule's energy is a small difference between two layers, which magnifies their errors several times."}, "structure_of_one_layer": {"molecules_per_nm²": 4.63, "cell_Å": [[-4.324, 2.496, 0.0], [0.0, -4.993, 0.0], [0.0, 0.0, 42.0]], "atoms_Å": ["Ag -1.44 -0.83 1.00 held", "Ag 0.00 -1.66 3.35 held", "Ag -2.87 -0.00 5.74", "Ag -1.49 -0.80 8.07", "Ag -2.88 1.66 1.00 held", "Ag -1.44 0.83 3.35 held", "Ag 0.01 0.01 5.74", "Ag -2.82 1.69 8.10", "Ag 0.00 -3.33 1.00 held", "Ag -2.88 -1.66 3.35 held", "Ag -1.45 -2.51 5.74", "Ag 0.00 -3.40 8.09", "O -4.36 0.81 9.61", "C -4.71 0.75 10.99", "C -5.03 2.13 11.57", "C -5.56 2.03 13.00", "C -5.89 3.38 13.64", "C -6.51 3.24 15.03", "C -6.84 4.57 15.70", "C -7.49 4.42 17.07", "C -7.83 5.74 17.75", "C -8.49 5.58 19.12", "C -8.81 6.90 19.80", "C -9.46 6.73 21.18", "C -9.78 8.07 21.86", "H -3.88 0.29 11.56", "H -5.60 0.10 11.12", "H -5.78 2.62 10.91", "H -4.12 2.76 11.52", "H -4.83 1.49 13.63", "H -6.48 1.41 12.99", "H -4.97 3.99 13.70", "H -6.58 3.94 12.99", "H -5.82 2.67 15.69", "H -7.43 2.63 14.96", "H -7.51 5.16 15.04", "H -5.92 5.18 15.79", "H -8.42 3.81 16.97", "H -6.82 3.83 17.73", "H -6.91 6.35 17.85", "H -8.50 6.33 17.09", "H -7.82 4.98 19.77", "H -9.41 4.98 19.01", "H -9.48 7.50 19.15", "H -7.89 7.50 19.91", "H -10.39 6.14 21.07", "H -8.79 6.14 21.83", "H -8.86 8.66 22.01", "H -10.25 7.92 22.84", "H -10.46 8.67 21.24"]}, "run_times": ["rev-vdW-DF2 relaxation of a molecule in VASP, with the learned potential PET-MAD-S choosing the steps, 2 runs (39 atoms): 307 to 348 s each on 32 vCPUs (AMD EPYC).", "single points of a molecule in VASP, in rev-vdW-DF2, optB88-vdW, BEEF-vdW (39 atoms): 486 s on 32 vCPUs (AMD EPYC).", "single points of a molecule in VASP, in r²SCAN+rVV10 (39 atoms): 448 s on 32 vCPUs (AMD EPYC).", "rev-vdW-DF2 relaxation of a molecule in VASP, with the learned potential PET-MAD-S choosing the steps (2 atoms): 160 s on 8 vCPUs (AMD EPYC).", "single points of a molecule in VASP, in rev-vdW-DF2, optB88-vdW, BEEF-vdW (2 atoms): 206 s on 8 vCPUs (AMD EPYC).", "single points of a molecule in VASP, in r²SCAN+rVV10 (2 atoms): 183 s on 8 vCPUs (AMD EPYC).", "search over packings with the learned potential PET-MAD-S and D3, 2 runs (96 to 104 atoms): 355 to 793 s each on 32 vCPUs (AMD EPYC).", "rev-vdW-DF2 relaxation in VASP, with the learned potential PET-MAD-S choosing the steps, 6 runs (96 to 104 atoms): 1,329 to 4,011 s each on 32 vCPUs (AMD EPYC, Intel Xeon).", "rev-vdW-DF2 relaxation in VASP, with the learned potential PET-MAD-S choosing the steps, 10 runs (12 to 50 atoms): 404 to 2,210 s each on 16 vCPUs (AMD EPYC, Intel Xeon).", "single points in VASP, in rev-vdW-DF2, optB88-vdW, BEEF-vdW, 3 runs (96 to 104 atoms): 1,733 to 2,295 s each on 32 vCPUs (AMD EPYC).", "single points in VASP, in r²SCAN+rVV10, 6 runs (12 to 104 atoms): 1,378 to 4,579 s each on 32 vCPUs (AMD EPYC, Intel Xeon).", "single points in VASP, in rev-vdW-DF2, with spin, 2 runs (96 to 104 atoms): 748 to 795 s each on 32 vCPUs (AMD EPYC, Intel Xeon).", "single points in VASP, in rev-vdW-DF2, optB88-vdW, BEEF-vdW, 5 runs (12 to 50 atoms): 1,830 to 2,822 s each on 16 vCPUs (AMD EPYC, Intel Xeon).", "search over packings with the learned potential PET-MAD-S and D3 (50 atoms): 230 s on 16 vCPUs (AMD EPYC).", "single points in VASP, in rev-vdW-DF2, with spin (50 atoms): 807 s on 16 vCPUs (AMD EPYC)."]}